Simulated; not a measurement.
{"material": "F-43m SiC(100) on Fm-3m LaP(100)", "family": "junctions of semiconductors and insulators", "design": {"substrate": "LaP", "film": "SiC", "fit": 1}, "method": "One abrupt interface between two stoichiometric slabs in vacuum, at 0 K, with the film strained to the substrate. Indices are on the axes of each space group's standard setting. Each crystal was relaxed beforehand in r²SCAN+rVV10 in VASP. The learned potential PET-MAD ranked its faces and endings, and with D3 chose the arrangement, and but for magnetic metals and some other magnets set the film's thinning and inner displacements and each slab's far face, which DFT holds as they are. r²SCAN+rVV10 in our DFT code (PAW, 480 eV, dipole correction) relaxed up to 6 Å on each side of the interface, and the same atoms of each slab alone, for up to three pairs of endings. The values are those of the pair with the highest work of separation less the cost of its two cuts, which is the potential's less what the bare slabs gain in DFT. Band edges are those of the unstrained bulk crystals in HSE06, plus any spin–orbit shift from r²SCAN in VASP, lined up by the atoms' potentials in each slab's middle, and followed to the interface along any field there.", "check_against_measurements": {"summary": "The valence offsets were compared with published measurements on 103 pairs, whatever face was measured, and the conduction offsets on 40, many of them derived from measured gaps. They were 0.91 and 0.93 eV off (root mean square). Half of the valence offsets were within 0.38 eV, but 19 missed by over 1 eV, and the worst by 3.9 eV. Sorted afterwards, those with a face that is said to be made neutral by a partly filled plane, or with a warning of a field, did no better than predicting no change, and those with a gap of over 6 eV were about 1.2 eV off. The work and the dipole are unchecked. About a fifth of the library was added after this comparison: most of its magnets, ordered alloys and semimetals, every crystal of over 24 atoms, and those with Pr, Nd or a noble gas.", "properties": {"valence offset": {"bar": "missed, with a mean error in a change of 0.92 eV, against a bar of 0.35 and 1.76 for predicting no change", "least_change_taken_as_resolved": "0.95 eV"}, "conduction offset": {"bar": "missed, with a mean error in a change of 0.70 eV, against a bar of 0.35 and 1.42 for predicting no change", "least_change_taken_as_resolved": "0.95 eV"}}}, "known_limit": "Our DFT code often warns that a k-mesh, which is shifted off Γ, lacks the crystal's symmetry. For 107 bulk crystals with that warning, the HSE06 gaps were within 0.1 eV of VASP's. Its effect on the slabs is untested.", "warnings": ["Nothing tests how far the two crystals would react in time, or whether this interface could be grown. Other faces, endings or oxygen contents can give very different values."], "caution": "Some of these results are doubtful; see the notes after them.", "substrate": {"formula": "LaP", "space_group": "Fm-3m", "lattice_lengths_A": [6.05, 6.05, 6.05], "face": "(100)", "cells_in_the_ending": 1, "outer_planes_before_relaxing": "LaP, LaP at 3.0 Å", "on_the_relaxed_bare_face": "each element's outermost atom lies at a depth of 0.0 Å for P and 0.0 Å for La", "hse06_gap_eV": 0.07, "r2scan_rvv10_gap_without_spin_orbit_coupling_eV": 0.05, "spin_orbit_coupling_included": true, "bare_ionisation_energy_eV": 3.96, "bare_electron_affinity_eV": 3.89}, "film": {"formula": "SiC", "space_group": "F-43m", "lattice_lengths_A": [4.35, 4.35, 4.35], "face": "(100)", "cells_in_the_ending": 2, "outer_planes_before_relaxing": "C, Si₂ at 1.1 Å, C₂ at 2.2 Å", "on_the_relaxed_bare_face": "each element's outermost atom lies at a depth of 0.0 Å for C and 1.0 Å for Si", "note": "The lattice lengths are the unstrained crystal's, and the bare levels the strained film's.", "hse06_gap_eV": 2.22, "r2scan_rvv10_gap_without_spin_orbit_coupling_eV": 1.68, "spin_orbit_coupling_included": false, "bare_ionisation_energy_eV": 8.04, "bare_electron_affinity_eV": 5.81}, "fit": "2 cells of SiC(100) on 1 of LaP(100), with [001] along [011], in 18.3 Å² and 52 atoms; the film is strained by −1.7% and −1.7% in the plane and +1.2% along its normal", "values": {"valence_offset_eV": -1.37, "conduction_offset_eV": 0.78, "work_of_separation_J_per_m2": 3.64, "shortest_distance_across_A": 1.84, "interface_dipole_eV": 2.7, "alignment": "straddling (type I), with the lower conduction edge in LaP and the higher valence edge in LaP"}, "standard_errors": {"work_of_separation_J_per_m2": 0.6, "valence_offset_eV": 0.5, "conduction_offset_eV": 0.5, "interface_dipole_eV": 0.35, "shortest_distance_across_A": 0.15}, "definitions": {"valence_offset_eV": "The film's valence edge less the substrate's.", "conduction_offset_eV": "The film's conduction edge less the substrate's.", "work_of_separation_J_per_m2": "The energy to part the interface into two relaxed slabs, with the film still strained.", "shortest_distance_across_A": "The shortest distance between an atom of the substrate and one of the film.", "interface_dipole_eV": "How far joining raises the film's levels against the substrate's, from where a common vacuum level puts them.", "standard_errors": "Rough allowances for tied endings, a field in a slab, charge in r²SCAN's bands or a semimetal's gap on the k-mesh. They aren't statistical, and leave out the method's own error."}, "search": ["the learned potential PET-MAD, with D3's dispersion, relaxed 32 placings of 2 pairs of endings, and has a work of separation of 3.54 J/m² for this one", "LaP ends, before relaxing and in one cell of its face, in LaP, LaP at 3.0 Å", "SiC(100) is made neutral by a partly filled outer plane, and ends, before relaxing and in 2 cells of its face, in C, Si₂ at 1.1 Å, C₂ at 2.2 Å"], "other_endings": ["in the same DFT with SiC ending in Si, C₂ at 1.1 Å, Si₂ at 2.2 Å, which ranks 0.70 J/m² behind: valence offset −0.38 eV, conduction offset +1.77 eV, dipole +2.00 eV and work of separation 2.45 J/m², with a bare ionisation energy of 6.35 eV for SiC and Si–P nearest across (its joined cell's furthest atom, of La, moved 0.39 Å; less sure, for charge in r²SCAN's own bands)", "another pair of endings ties with the first, in this ranking or in the potential's alone, so its values could have come first"], "bonding": "shortest distance across 1.84 Å (C–P, the film's atom first); contacts within 1.17 times their covalent radii and 0.7 Å of both atoms' shortest: C–P 5.5 per nm² at 1.84 Å, Si–La 5.5 per nm² at 3.12 Å", "structure": {"cell_A": [[4.278, 0.0, 0.0], [0.0, 4.278, 0.0], [0.0, 0.0, 56.0]], "symbols": "La P La P La P La P La P La P La P La P C Si Si C C Si Si C C Si Si C C Si Si C C Si Si C C Si Si C C Si Si C C Si Si C C Si Si C", "substrate_atoms": 16, "positions_from_the_learned_potential_A": [[2.14, 2.15, 6.83], [4.28, 0.01, 6.78], [0.0, 0.01, 9.77], [2.13, 2.14, 9.74], [2.14, 2.14, 12.75], [0.0, 0.0, 12.75], [0.0, 0.0, 15.77], [2.14, 2.14, 15.77], [2.14, 2.14, 18.8], [0.0, 0.0, 18.8], [0.0, 0.0, 21.82], [2.14, 2.14, 21.82], [2.14, 2.14, 24.8], [0.0, 4.28, 24.8], [0.03, 0.14, 27.76], [2.19, 2.21, 27.78], [3.9, 1.46, 49.22], [0.54, 2.34, 48.06], [3.02, 0.54, 48.07], [3.92, 3.58, 46.99], [1.78, 1.44, 46.99], [0.72, 0.37, 45.88], [2.85, 2.52, 45.88], [3.92, 1.44, 44.79], [1.78, 3.58, 44.79], [0.72, 2.51, 43.68], [2.85, 0.37, 43.68], [3.92, 3.58, 42.59], [1.79, 1.44, 42.59], [0.72, 0.37, 41.49], [2.85, 2.51, 41.49], [3.92, 1.44, 40.39], [1.79, 3.58, 40.39], [0.72, 2.51, 39.29], [2.85, 0.37, 39.29], [3.92, 3.58, 38.18], [1.79, 1.44, 38.18], [0.72, 0.37, 37.08], [2.85, 2.51, 37.08], [3.92, 1.44, 35.98], [1.79, 3.58, 35.98], [0.72, 2.51, 34.89], [2.86, 0.37, 34.89], [3.93, 3.59, 33.78], [1.79, 1.45, 33.79], [0.72, 0.38, 32.69], [2.86, 2.51, 32.69], [3.93, 1.45, 31.59], [1.78, 3.58, 31.59], [0.71, 2.51, 30.48], [2.85, 0.37, 30.5], [1.76, 1.39, 29.35]], "relaxed_positions_A": [[2.14, 2.15, 6.83], [4.28, 0.01, 6.78], [0.0, 0.01, 9.77], [2.13, 2.14, 9.74], [2.14, 2.14, 12.75], [0.0, 0.0, 12.75], [0.0, 0.0, 15.77], [2.14, 2.14, 15.77], [2.14, 2.14, 18.8], [0.0, 0.0, 18.8], [0.0, 0.0, 21.82], [2.14, 2.14, 21.82], [2.14, 2.16, 24.82], [0.01, 4.29, 24.81], [0.02, 0.14, 27.8], [2.18, 2.2, 27.79], [3.91, 1.46, 49.28], [0.55, 2.34, 48.12], [3.03, 0.54, 48.12], [3.93, 3.58, 47.05], [1.79, 1.44, 47.05], [0.73, 0.37, 45.94], [2.85, 2.52, 45.94], [3.93, 1.44, 44.85], [1.79, 3.58, 44.84], [0.72, 2.51, 43.74], [2.86, 0.37, 43.74], [3.93, 3.58, 42.65], [1.79, 1.44, 42.65], [0.72, 0.37, 41.55], [2.86, 2.51, 41.55], [3.93, 1.44, 40.44], [1.79, 3.58, 40.44], [0.72, 2.51, 39.34], [2.86, 0.37, 39.34], [3.93, 3.58, 38.24], [1.79, 1.44, 38.24], [0.72, 0.37, 37.14], [2.86, 2.51, 37.14], [3.93, 1.44, 36.04], [1.79, 3.58, 36.04], [0.72, 2.51, 34.94], [2.86, 0.37, 34.94], [3.93, 3.58, 33.84], [1.79, 1.44, 33.84], [0.72, 0.38, 32.74], [2.86, 2.51, 32.74], [3.93, 1.44, 31.64], [1.79, 3.58, 31.64], [0.7, 2.53, 30.53], [2.86, 0.36, 30.56], [1.75, 1.38, 29.38]], "largest_force_eV_per_A": 0.052}, "notes_on_the_results": {"warnings": ["r²SCAN all but closes LaP's gap, so its edges are less sure.", "Alone, the slab of SiC has states deep in its gap, as a face that isn't fully reconstructed does. Its bare levels, the dipole and the work may therefore be far from a real surface's, and so may the line-up where the crystals hardly bond."]}, "run_times": ["structure search with the learned potential PET-MAD and D3 (52 atoms): 119 s on 16 vCPUs (AMD EPYC).", "r²SCAN+rVV10 potentials and edges of a bulk crystal in our DFT code, 2 runs (2 atoms): 5 to 6 s each on 16 vCPUs (AMD EPYC, Intel Xeon).", "HSE06 band edges of a bulk crystal in our DFT code, 2 runs (2 atoms): 6 to 8 s each on 16 vCPUs (AMD EPYC, Intel Xeon).", "r²SCAN+rVV10 relaxation of a slab in our DFT code, 5 runs (16 to 52 atoms): 44 to 115 s each on 16 vCPUs (AMD EPYC, Intel Xeon).", "r²SCAN+rVV10 single point of a slab in our DFT code, 5 runs (16 to 52 atoms): 10 to 71 s each on 16 vCPUs (AMD EPYC, Intel Xeon)."]}